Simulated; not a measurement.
{"formula": "Sr3Ir7Zn2", "space_group": "R-3m", "property": "Bader charges", "method": {"name": "r²SCAN, with Bader's analysis of the density", "program": "our DFT code", "known_error": "In our tests on over 100 crystals, our DFT code's and VASP's mean charges of an element differed by 0.01 e in the median, and by about 0.3 e at most, in perchlorates, where our DFT code's match a calculation with all the electrons."}, "notes": ["Sites are numbered by element in the order of the structure's list, and are given only where an element's atoms differ by 0.05 e or more.", "A Bader charge is not an oxidation state: in a salt it's usually smaller, and in an alloy it also counts how the atoms share the space.", "Our own script averages the atoms' charges, and gives any maximum of the density on a bond between two like atoms of a non-metal or metalloid to those atoms.", "Electrons between the atoms, as in an electride, count as an atom's unless the density has a maximum there.", "The values leave out spin–orbit coupling."], "caution": "The crystal's structure or ground state is in some doubt; see the notes after the results.", "values": {"mean_charges_e": {"Sr": 1.36, "Ir": -0.69, "Zn": 0.38}, "charges_of_unlike_sites_e": {"Sr1": 1.41, "Sr2": 1.33, "Ir1": -0.57, "Ir2": -0.71}, "mean_basin_volumes_Å3": {"Sr": 16.1, "Ir": 20.8, "Zn": 12.3}}, "structure": {"cell": {"a": 5.453, "c": 25.41}, "sites": [["Sr", "3a", 0, 0, 0], ["Sr", "6c", 0, 0, 0.1406], ["Ir", "3b", 0, 0, 0.5], ["Ir", "18h", 0.1635, 0.8365, 0.2515], ["Zn", "6c", 0, 0, 0.3352]], "relaxed_in": "r²SCAN", "starting_structure": "a guess, made by putting other elements into another crystal's structure, and relaxing or resizing it with learned potentials"}, "ground_state": {"method": "r²SCAN", "program": "our DFT code", "energy_above_hull_meV_per_atom": 0, "magnetic_order": "ferromagnetic", "kind_of_order_is_decided_in_this_method": false}, "notes_on_the_results": {"notes": ["The remaining notes are on the crystal's structure and ground state.", "The magnetic order is undecided, since the lowest states are too close to rank with confidence. DFT often gives a metal weak moments that the real one lacks, so this one's may not be real.", "The moments vanish in a run with spin–orbit coupling, so the magnetic order that is given may exist only without it."]}, "run_times": {"this_property": ["Our DFT code, r²SCAN single point with Bader charges (12 atoms, 500 k-points, spin-polarised): 35 s on 16 vCPUs (AMD EPYC)."]}}